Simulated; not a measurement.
{"reaction": "Mo(cyclo[CH2CHCHCHCHCHCH])(CO)2 + Si(OH)(OSiH3)3 → MoH(OSi(OSiH3)3)(cyclo[CH2CHCHCHCHCHCH])(CO)2", "site": "Si(OH)(OSiH3)3 stands for a lone silanol. The surface is silica.", "fragment": "Mo(cyclo[CH2CHCHCHCHCHCH])(CO)2 is a fragment of the precursor Mo(cyclo[CH2CHCHCHCHCHCH])(CO)3, and the cost of making it is left out.", "what": "Oxidative addition. It breaks H–O, and makes Mo–H and Mo–O.", "about": "In area-selective deposition, unwanted growth often starts at a few sites or flaws of the surface that should stay bare. This is one first reaction at such a site, of a precursor, a fragment of one, an inhibitor, a co-reactant or a by-product. The second reactant is a small molecule that stands for one site of a surface, and its other groups only cap the bonds that would go on into the solid. It's free in the gas, so it lacks the solid's stiffness, crowding and neighbouring sites, and a cap that bends round and binds can set a value or a trend. Each molecule is taken as a monomer, though some dimerise, as many of Al's do. The entropies and rates are those of two free molecules, so they don't give a chance of sticking to a surface. The reaction was listed by rule, so the same pair may react faster in another way, and its molecules may never have been made. A complex may be held by a cap, and needn't be the lowest. Formulas show which atoms were joined at the start, and no multiple bonds.", "method": {"program": "PySCF 2.15.1, in Gaussian basis sets with density fitting. Elements beyond Kr have scalar-relativistic core potentials, and lighter ones no relativity.", "search": "The learned potential OrbMol-v2 searched each molecule's shapes, conformers and spins. It sought the path from random guesses with the bonds half made, and by drawing the free molecules together, and followed each saddle down on both sides. Isomers of one complex are taken to interconvert freely.", "structures": "The lowest few forms of each molecule and the lowest path's saddles were relaxed in ωB97X-D3(BJ), in def2-TZVP with def2-SVP on C and H. So were that path's intermediates, and the reactants' complex and the deepest one where the potential binds them by over 34 kJ/mol, in one whole spin. That functional also gave the harmonic vibrations (by finite differences), the dipoles, the Mayer bond orders and the Hirshfeld charges, whose free atoms are spherical, spin-restricted Hartree–Fock ones.", "energies": "Single points on those structures in def2-TZVPD, with no counterpoise correction. ωB97M-V is the main method, and each molecule has the spin that is lowest in it. Open shells are unrestricted, and so is a singlet saddle, pair's complex or molecule with a partly filled d shell, where ωB97X-D3(BJ) finds that lower. Those states were tested for stability only in that functional, from which the others start. The d⁰ molecules of Cr, Ru and Os were tested too, unless a doubt says otherwise, but are taken as open shells only where all four functionals prefer that by 8 kJ/mol or more, since exact exchange favours it. Other singlet molecules are restricted and untested. r²SCAN has no exact exchange, and usually puts barriers too low. Spin–orbit coupling is left out, but for the levels of free O, OH and halogen atoms, which are from separate first-order PBE0 runs in our DFT code.", "thermal_terms": "Ideal gases at 1 bar, of rigid rotors with unscaled harmonic vibrations, each in one conformer. The entropy of modes under about 100 cm⁻¹ is damped by Grimme's formula. All the methods share these terms.", "rates": "Transition-state theory from the free reactants over each saddle, with Eckart's tunnelling. That is in series with their meeting, as hard spheres 5 Å across, and with the products' parting, by detailed balance with such a meeting (or for a single product, with its falling apart at kT/h). They're forward rates, in the limit of high pressure, with any complex in a steady state. An error of 10 kJ/mol changes one eightfold at 300 °C. The shared entropies' error can be tenfold too, and isn't in the spread."}, "known_errors": ["Against measurements on small molecules, ωB97M-V missed three of our five marks. Its reaction enthalpies are off by 7 kJ/mol on average (8%) in 27 cases with no transition metal, which passed, and by 20 (24%) in 14 with one, which missed. Its 16 rates of abstraction are off threefold on average, which passed. Its 12 other rates are off twentyfold, and their changes between like cases by 106%, which missed. The worst are its only two of transition metals: Ti(NMe2)4 with NH3 is ten million times too slow, for no known reason, and Fe(CO)4 with H2, which changes spin, 20,000 times too fast. Its 20 activation energies are off by 7 kJ/mol (42%), which missed. In that order CCSD(T), which lacks that Ti case, is off by 6%, 16%, elevenfold, eightfold and 21%. Four more cases have no calculated rate. Nearly all the rates are of silanes and germanes, and none is of Mo, W, Ru, Rh or Ir, nor of an exchange between centres, a silylation, an addition to an oxo or a transfer of O.", "In 47 random cases with a rate, most of them small, a separate search from other random starts gave one over ten times higher in 1 (2%), by 300,000 times, and over ten times lower in 2.", "DFT refines only the potential's lowest saddle for a stage, unless that fails. ", "No site's model was checked against a measurement on a surface. So a small difference between two sites may be chance."], "molecules": {"Mo(cyclo[CH2CHCHCHCHCHCH])(CO)2": {"spin": "singlet", "charges_e": ["Mo +0.37"], "dipole_D": 3.88, "symmetry_number": 1}, "Si(OH)(OSiH3)3": {"spin": "singlet", "reacting_bonds": ["H–O 0.96 Å, order 0.93"], "dipole_D": 0.85, "symmetry_number": 1}, "MoH(OSi(OSiH3)3)(cyclo[CH2CHCHCHCHCHCH])(CO)2": {"spin": "singlet", "reacting_bonds": ["Mo–H 1.70 Å, order 0.79", "Mo–O 2.09 Å, order 0.57"], "charges_e": ["Mo +0.43"], "dipole_D": 5.05, "symmetry_number": 1}}, "the_parted_bond_in_the_product": "H–O 3.57 Å, order 0.00", "reaction_enthalpy_at_298_K_kJ_mol": {"ωB97M-V": -97.2, "PW6B95-D3(BJ)": -83.0, "PBE0-D3(BJ)": -75.0, "r²SCAN-D4": -84.5, "range": "22.2 kJ/mol, 26% of their mean size", "signs": "agree"}, "of_which_zero_point_kJ_mol": -0.3, "reaction_entropy_at_298_K_J_mol_K": -224.1, "ωB97M-V_reaction_free_energy_at_1_bar_kJ_mol": {"100 °C": -12.9, "200 °C": 10.5, "300 °C": 33.8, "400 °C": 57.0}, "paths": [{"whole_spin": "singlet", "tries": 336, "path": "The lowest found. A lower one may exist.", "stages": [{"saddle_between": "the reactants' complex and the product, by descents on the potential, whose saddle is like this one", "imaginary_mode_cm-1": "1168i", "enthalpy_over_the_free_reactants_at_298_K_kJ_mol": {"ωB97M-V": -8.9, "PW6B95-D3(BJ)": -9.9, "PBE0-D3(BJ)": -18.4, "r²SCAN-D4": -30.7, "range": "21.8 kJ/mol, 128% of their mean size", "signs": "agree"}, "of_which_zero_point_kJ_mol": -6.2, "entropy_at_298_K_J_mol_K": -215.8, "parting": ["H–O 1.41 Å, order 0.22"], "forming": ["Mo–H 1.70 Å, order 0.51", "Mo–O 2.18 Å, order 0.36"], "other_bonds_between_the_two": ["C–H 1.73 Å, order 0.16"], "charge_on_the_first_reactants_atoms_e": 0.26, "structure_Å": "Mo 0.00 0.00 0.00; C 0.42 -1.31 1.87; H 0.92 -1.00 2.80; C -0.97 -1.07 1.79; H -1.41 -0.60 2.68; C -1.82 -1.16 0.65; H -2.79 -0.67 0.77; C -1.46 -1.58 -0.64; H -2.22 -1.45 -1.41; C -0.43 -2.67 -0.89; H -0.71 -3.61 -0.38; H -0.39 -2.89 -1.97; C 0.95 -2.22 -0.45; H 1.78 -2.40 -1.13; C 1.28 -1.81 0.83; H 2.35 -1.63 1.01; C -1.07 1.60 0.31; O -1.69 2.56 0.50; C -0.11 0.31 -1.97; O -0.25 0.38 -3.11; O 1.91 1.02 0.27; H 0.64 1.58 0.05; Si 2.95 1.62 -0.80; O 2.96 0.78 -2.20; Si 3.60 -0.62 -2.73; H 2.55 -1.41 -3.42; H 4.12 -1.42 -1.58; H 4.71 -0.35 -3.67; O 4.44 1.56 -0.14; Si 4.94 0.99 1.32; H 6.41 1.12 1.38; H 4.58 -0.45 1.46; H 4.31 1.75 2.43; O 2.59 3.16 -1.18; Si 1.81 3.92 -2.41; H 0.41 3.43 -2.50; H 1.81 5.37 -2.12; H 2.50 3.66 -3.70"}], "lowest_complexes_found": [{"what": "the reactants' complex", "enthalpy_over_the_free_reactants_at_298_K_kJ_mol": {"ωB97M-V": -131.7, "PW6B95-D3(BJ)": -132.9, "PBE0-D3(BJ)": -137.9, "r²SCAN-D4": -132.1, "range": "6.2 kJ/mol, 5% of their mean size", "signs": "agree"}, "entropy_at_298_K_J_mol_K": -225.9, "parting": ["H–O 0.96 Å, order 0.92"], "forming": ["Mo–H 4.74 Å, order 0.00", "Mo–O 5.11 Å, order 0.00"], "other_bonds_between_the_two": ["Mo–Si 2.48 Å, order 0.71", "Mo–H 1.74 Å, order 0.54", "C–Si 2.64 Å, order 0.14"], "charge_on_the_first_reactants_atoms_e": 0.28}]}], "rates": {"°C": [100, 200, 300, 400], "log10_rate_constant_cm3_per_molecule_and_s": {"ωB97M-V": [-16.5, -16.6, -16.7, -16.7], "PW6B95-D3(BJ)": [-16.4, -16.5, -16.6, -16.6], "PBE0-D3(BJ)": [-15.2, -15.6, -15.8, -16.0], "r²SCAN-D4": [-13.5, -14.2, -14.7, -15.0], "range": [3.0, 2.4, 2.0, 1.7]}, "ωB97M-V_log10_chance_per_collision": [-6.8, -7.0, -7.1, -7.2], "ωB97M-V_limited_at_300_°C_by": "a saddle", "ωB97M-V_tunnelling_factor_at_the_highest_saddle": [1.0, 1.0, 1.0, 1.0]}, "doubts": ["Some of these results are doubtful; see the notes after them."], "notes_on_the_results": {"doubts": ["Its highest saddle lies below the free reactants in electronic energy, where transition-state theory overstates the rate. No barrier was sought on the way into the complex before it.", "The product's values are for its lowest isomer, whose new ligands are 140° apart. The path may end in a higher isomer that has them side by side, and no way between the two was sought."]}, "run_times": ["search over shapes, conformers and spins, with the learned potential OrbMol-v2, 2 runs (18 to 20 atoms): 70 to 135 s each on 4 vCPUs (AMD EPYC, Intel Xeon).", "ωB97X-D3(BJ) relaxations and vibrations, and single points in four functionals, in PySCF (20 atoms): 4,567 s on 8 vCPUs (AMD EPYC).", "ωB97X-D3(BJ) relaxations and vibrations, and single points in four functionals, in PySCF (18 atoms): 841 s on 16 vCPUs (AMD EPYC).", "search over shapes, conformers and spins, with the learned potential OrbMol-v2 (38 atoms): 607 s on 16 vCPUs (AMD EPYC).", "ωB97X-D3(BJ) relaxations and vibrations, and single points in four functionals, in PySCF (38 atoms): 35,905 s on 32 vCPUs (AMD EPYC).", "search for a reaction's path, with the learned potential OrbMol-v2, 3 runs (38 atoms): 1,696 to 3,333 s each on 16 vCPUs (AMD EPYC, Intel Xeon).", "ωB97X-D3(BJ) saddle search and vibrations, and single points in four functionals, in PySCF (38 atoms): 12,582 s on 32 vCPUs (AMD EPYC).", "ωB97X-D3(BJ) relaxation of a complex, its vibrations, and single points in four functionals, in PySCF (38 atoms): 20,308 s on 32 vCPUs (Intel Xeon)."]}